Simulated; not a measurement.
{"formula": "Ba4LaPd3O12", "space_group": "C2/m", "property": "orbital make-up of the electronic states", "method": {"name": "r²SCAN, with Löwdin's projections of the states", "program": "our DFT code", "known_error": "In our tests on 61 crystals, our DFT code and VASP agreed within 0.05 eV on a centre and 1 point on a share nine times in ten, but another choice of orbitals often changes a share by 10 to 60% of itself, and typically moves a centre by 0.1 eV, or by 0.3 for an early metal's d and 0.7 for a metal's p."}, "notes": ["Our DFT code projects the states on free atoms' orbitals, made orthogonal by Löwdin's method, and our own script averages over energy, so counts and shares are approximate.", "A shell's centre is the mean energy of the middle 80% of its filled states, over all its element's atoms, and its marks are the means around their 10% and 90% points. Its count includes its share of the bonds, so a formally empty shell has one too.", "What a shell has below the lowest energy that is counted, as in the 2s bands of N, O and F, is left out, so its count can be short.", "Energies are from the Fermi level, and states are counted down to −12 eV, or −17 for Ba 5p. A shell may have gaps between its marks, so its centre is a mean and needn't be a level. Weight in a distant band can pull a mark far out, and the centre too.", "Densities of states are of both spins, and are converged to about 5%, except beside narrow peaks and in dips. Those at the Fermi level are averaged over about 0.1 eV, so beside a steep edge they take in its tail.", "The rest of the states lies in shells that aren't named, such as most elements' outer s, or in no orbital, as between the atoms. Most metals' empty p shells aren't projected on, so their neighbours' counts and shares take in part of that weight.", "The empty d shell of Ba is projected on for the shares, and not for the counts.", "The d shells of Ba and La are wide enough to take in part of the neighbours' states, so their weight in the filled states and at the Fermi level can be too high.", "The f shell of La is empty in the free atom, so its count is mixed in from other states, and its weight in the filled states and at the Fermi level depends much on the projection.", "These states are calculated without spin–orbit coupling, which would split Ba 5p.", "The remaining notes are on the crystal's structure and ground state.", "Without a U, r²SCAN can turn an insulating oxide or halide with moments into a metal.", "r²SCAN can give a metal moments that are too large, or that the real one lacks, and can choose the wrong order."], "caution": "The crystal's structure or ground state is in some doubt; see the notes after the results.", "values": {"filled_shells": {"Ba 5p": {"electrons_per_atom": 5.9, "centre_eV": -11.09, "lower_mark_eV": -11.3, "upper_mark_eV": -10.4}, "La 5d": {"electrons_per_atom": 1.4, "centre_eV": -2.57, "lower_mark_eV": -6.6, "upper_mark_eV": -0.9}, "La 4f": {"electrons_per_atom": 0.3, "centre_eV": -1.45, "lower_mark_eV": -3.9, "upper_mark_eV": -0.3}, "Pd 4d": {"electrons_per_atom": 7.8, "centre_eV": -3.87, "lower_mark_eV": -5.7, "upper_mark_eV": -0.4}, "O 2p": {"electrons_per_atom": 5.0, "centre_eV": -2.17, "lower_mark_eV": -5.1, "upper_mark_eV": -0.5}}, "states_at_the_fermi_level_per_eV_per_atom": 0.43, "mean_states_per_eV_per_atom_in_ranges_from_the_fermi_level": {"−1.5 to 0 eV": 1.1, "−0.3 to 0 eV": 1.04, "0 to 0.3 eV": 0.17, "0 to 1.5 eV": 0.033}, "shares_at_the_fermi_level_percent": {"O 2p": 63, "Pd 4d": 30, "Ba 5d": 3, "the rest": 3}, "states_at_the_fermi_level_per_eV_per_atom_of_its_element": {"Ba 5d": 0.064, "La 5d": 0.03, "La 4f": 0.036, "Pd 4d": 0.88, "O 2p": 0.45}}, "structure": {"cell": {"a": 10.256, "b": 5.893, "c": 11.047, "beta": 112.76}, "sites": [["Ba", "4i", 0.1311, 0, 0.3839], ["Ba", "4i", 0.2689, 0, 0.8486], ["La", "2a", 0, 0, 0], ["Pd", "2d", 0, 0.5, 0.5], ["Pd", "4i", 0.4352, 0, 0.2417], ["O", "4i", 0.2467, 0, 0.1013], ["O", "4i", 0.3756, 0, 0.6016], ["O", "8j", 0.0026, 0.2624, 0.8456], ["O", "8j", 0.1121, 0.2756, 0.6389]], "relaxed_in": "r²SCAN", "starting_structure": "a guess, made by putting other elements into another crystal's structure, and relaxing or resizing it with learned potentials"}, "ground_state": {"method": "r²SCAN", "program": "our DFT code", "energy_above_hull_meV_per_atom": 21, "magnetic_order": "ferromagnetic", "kind_of_order_is_decided_in_this_method": false}, "notes_on_the_results": {"notes": ["Within 1.5 eV of the Fermi level the density of states, per eV and atom and averaged over about 0.1 eV, is highest (1.53) at −0.80 eV. It stays above half of that from −1.73 to −0.58 eV, which reaches beyond those 1.5 eV. Within 1.5 eV of the Fermi level it is lowest (0.000) at +1.15 eV.", "The remaining notes are on the crystal's structure and ground state.", "The magnetic order is undecided, since a rougher run with opposed spins, which are slight within the atomic spheres, ended near or below parallel spins and wasn't followed up.", "The ground state's Fermi level lies about 0.1 eV below a gap of about 2.0 eV, with 1 hole between them for every 20 atoms. A functional without exact exchange, or a high symmetry, can spread out a carrier that the real crystal traps."]}, "run_times": {"this_property": ["Our DFT code, r²SCAN single point with density of states, 2 runs (20 atoms, 7×7×7 k-mesh, 14×14×14 k-mesh for the density of states, spin-polarised): 5.3 to 5.5 min each on 16 vCPUs (AMD EPYC).", "Of these, the runs added for the analysis of the shells (methods run: r²SCAN) used 85 vCPU-minutes.", "Of these, the runs added for the analysis of the Fermi level (methods run: r²SCAN) used 88 vCPU-minutes.", "A calculation may also rest on runs that weren't added for it."]}}